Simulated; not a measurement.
{"formula": "GeTaF7", "space_group": "P2_1/m", "property": "band gap", "method": {"name": "HSE06, without phonons or spin–orbit coupling, but for the values that name the coupling", "program": "dft", "known_error": "We have no test on such crystals, and in our tests on other compounds of early transition metals HSE06 was usually wider than the measured gap, mostly an edge of absorption, by 0.4 to 1.0 eV."}, "notes": ["HSE06's band edges were sought on its k-mesh, at points where the ground state's bands lie at or near their edges, and where its own levels pointed to a narrower gap. So a place that symmetry doesn't fix is usually taken from those bands, and is only rough.", "The change that spin–orbit coupling makes to the gap is from HSE06 made self-consistent with it.", "Coordinates of k are in the reciprocal axes of the conventional cell."], "values": {"band_gap_eV": 5.87, "gap_type": "indirect", "valence_top_at": "near k = (0.21, 0, −0.27)", "conduction_bottom_at": "zone-boundary point k = (0.5, 0, −0.5)", "least_direct_gap_eV": 5.91, "least_direct_gap_at": "near k = (0.33, 0, −0.33)", "band_gap_with_spin_orbit_eV": 5.8, "least_direct_gap_with_spin_orbit_eV": 5.85}, "structure": {"cell": {"a": 4.964, "b": 7.149, "c": 6.554, "beta": 92.58}, "sites": [["Ge", "2e", 0.1206, 0.25, 0.1687], ["Ta", "2e", 0.5538, 0.25, 0.6975], ["F", "2e", 0.3775, 0.25, 0.3977], ["F", "2e", 0.4289, 0.25, 1.0021], ["F", "2e", 0.8414, 0.25, 0.5228], ["F", "4f", 0.2088, 0.5635, 0.1592], ["F", "4f", 0.3137, 0.0485, 0.6944]], "relaxed_in": "r²SCAN+rVV10", "starting_structure": "a guess, made by putting other elements into another crystal's structure, and relaxing or resizing it with learned potentials"}, "ground_state": {"method": "r²SCAN+rVV10", "program": "dft", "energy_above_hull_meV_per_atom": 5, "band_gap_eV": 4.87, "band_gap_with_spin_orbit_eV": 4.79, "magnetic_order": "none"}, "run_times": {"this_property": ["HSE06 single point with band energies, 2 runs (18 atoms): 12 s (16 k-points, bands at 2 k-points) and 15 s (24 k-points, bands at 6 k-points) on 16 vCPUs (AMD EPYC).", "HSE06+SOC single point with band energies (18 atoms, 16 k-points, bands at 2 k-points): 70 s on 16 vCPUs (AMD EPYC).", "Together these used 26 vCPU-minutes."]}}